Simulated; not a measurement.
{"property": "local vibrational modes of a defect", "host": "wurtzite AlN", "formula": "AlN", "defect": "an interstitial H paired with an interstitial N", "symbol": "H_i–N_i", "charge": "0", "space_group_of_the_host": "P6_3mc", "series": ["Local modes of an interstitial H paired with another defect, in wurtzite AlN", "Local modes of H_i–N_i in wurtzite AlN, by charge", "Local modes of H_i–N_i(0) across hosts"], "method": "Every value is calculated by DFT, and not measured, in the plane-wave PAW program VASP 6.6.1, and is in the meta-GGA r²SCAN unless it's under another method's name. The cell has 72 sites, on the lattice of r²SCAN in our DFT code, with one mean-value k-point, a cutoff of 500 eV and the PAW files Al, H_GW and N_GW_new. Each run began with a rough one in PBEsol. The form and spin that it starts from were the lowest at this charge in HSE06, in a search of many sites, shapes and spins in our DFT code, on an earlier build, in which this charge is stable for some Fermi levels. That leaves out states whose carrier spreads into the host's bands. Such a search misses a lower form in about 4% of cases. r²SCAN relaxed that start, and moved each light atom (H#1 and N#2) by ±0.02 Å along three axes. The other force constants began as the perfect supercell's in r²SCAN, with guessed springs for new bonds. Those that a local mode needs were then calculated, by further moves along it, until at least 95% of it lay along calculated moves. That analysis is by our own code. To compare methods, the screened hybrid HSE06 and the GGAs PBEsol and RPBE were each set to relax the defect in that cell, and to move it there along the highest of those modes, up to three (only the highest of a degenerate set), allowing for a small change in their shape. All keep that one lattice. Each method's own would change its values. A stretch's anharmonic levels solve Schrödinger's equation on r²SCAN's curve along that mode alone. That leaves out its coupling to bends, rotation and the neighbours' own motion, which matters most for H between two atoms or in a strong hydrogen bond. There is no dispersion term, spin–orbit coupling, temperature or zero-point expansion of the lattice.", "lab_check": "For modes of H, r²SCAN passed a check against 43 measured lines, mostly stretches, in Si, Ge, III–V and II–VI compounds and oxides. Taking the anharmonic fundamental where one is given, it was 3.3% off on average and 12% at worst, and its changes between defects in one host were 15% off, with the right sign in all 61 that were over 3%. Ten of those stretches have only a harmonic value, which was 5% too high on average. With the same anharmonic shifts, HSE06 was about 4% off (mostly too high), PBEsol 6% (mostly too low) and RPBE 3%. For modes of heavier atoms, r²SCAN passed a check against 45 measured lines in semiconductors, with none in an oxide. It found no mode for one. Its harmonic values of the rest were 2.0% off on average and 9% at worst, and its changes between defects in one host were 8% off, with the right sign in 269 of the 270 that were over 3%. HSE06 was about 2% off, and PBEsol and RPBE 3 to 4% too low. Over both H and heavier atoms, 45 isotope shifts were 4.6% off. Most of the measured lines were read in abstracts, reviews and tables, and no mode in a gap of the host's bands was among them.", "known_error": "In 95 defects in oxides, nitrides and other crystals with wide gaps, a cell of about twice this size changed local modes by 0.5% on average and 2.6% at most, but for one that relaxed otherwise. A 2×2×2 k-mesh changed those of about 120 defects by 0.2% on average and 3% at most. Harder PAW files at 950 eV changed 115 defects' modes by 0.5% on average and 7% at most. Moving every atom changed three defects' by at most 0.2%. A mode near a band's edge can count as local in one cell and not in another, and one can be missed if it's weakly localised, above all in a gap, or if it lies mostly on a displaced neighbour. Under 1,000 cm⁻¹ HSE06's values, which come from its forces, are now and then rough. ", "definitions": "A local mode here lies outside the perfect crystal's phonon bands (over 1% above their top, or in a gap and 2.5% clear of them), and has at least 30% of its kinetic energy on the light atoms and their neighbours. The defect's other atoms may have modes of their own, which are given apart, and only where they were calculated and lie over 2% above the bands. The point group is that of the atoms within about 3 Å of the defect, to 0.05 Å. Modes that it makes degenerate are given as one, at their mean, since the cell's shape and its k-points can split them, and can lower the point group too. Wavenumbers are harmonic unless they're called anharmonic, and are for each element's commonest isotope. Whether a mode shows in infrared absorption or Raman scattering isn't calculated. A light atom's force constants and own wavenumbers are with every other atom held, along its three principal axes, and aren't lines of a spectrum. Its quartiles are those of the wavenumbers among which its kinetic energy along that axis is shared once all atoms move. Inside the host's bands these are rough, since they rest mostly on the perfect crystal's force constants, and are no sharp lines. A small v is a vacancy.", "structure_in_r²SCAN": {"shape": "One H lies between the sites, with 1 N at 1.02 Å. One N lies 0.85 Å from a 4-fold site of N, with 1 H at 1.02 Å, 1 N at 1.46 Å and 2 Al at 1.82 to 1.87 Å. Those two atoms are 1.02 Å apart. Of the host's other atoms, these have drawn apart: Al–N from 1.90 to 3.01 Å.", "point_group": "C1", "atoms_Å": {"H#1": "0.000 0.000 0.000", "N#2": "1.010 -0.130 0.097", "N#3": "1.167 -0.862 1.356", "Al#4": "1.196 -0.617 -1.646", "Al#5": "1.191 1.214 1.381", "N#6": "-1.886 -0.677 0.743"}, "largest_force_left_eV/Å": 0.006}, "electrons_in_r²SCAN": {"net_spin_μB": 0, "least_gap_within_one_spin_at_the_k_point_eV": 4.75, "energies_of_other_net_spins_above_it_unrelaxed_eV": {"2 μB": 5.02}}, "top_of_the_host's_phonon_bands_in_r²SCAN": "898 cm⁻¹, from the force constants of a perfect cell of 160 sites. Those lack the long-range field of the longest longitudinal optical waves, which may lie higher, or in a gap. Without that field a gap among the optical bands can also close, and a mode in it then isn't listed.", "local_modes": [{"r²SCAN_wavenumber_cm⁻¹": 3291, "degeneracy": 1, "lies": "266% above the host's phonon bands", "motion": "It mainly stretches N#2–H#1.", "shares_of_its_kinetic_energy": {"H#1": 0.94, "N#2": 0.06}, "moves_for_a_longest_of_1": {"H#1": "-0.99 0.13 -0.09", "N#2": "0.07 -0.01 0.01"}, "changes_of_bonds_with_those_moves": {"H#1–N#2": 1.07}, "direction_of_H#1's_move": "85° from the c axis", "isotopes_in_r²SCAN": [{"change": "D in place of H at H#1", "wavenumber_cm⁻¹": 2401, "shift_cm⁻¹": -890.8, "ratio_of_H's_to_D's": 1.371}, {"change": "¹⁵N in place of ¹⁴N at N#2", "wavenumber_cm⁻¹": 3285, "shift_cm⁻¹": -6.8}], "anharmonic_in_r²SCAN": {"fundamental_cm⁻¹": 3117, "change_from_the_harmonic_%": -5.3, "first_overtone_cm⁻¹": 6058, "fundamental_with_D_cm⁻¹": 2308, "ratio_of_H's_to_D's": 1.35, "change_in_N#2–H#1_in_Å_and_energy_in_eV": ["-0.266 2.603", "-0.133 0.453", "0.000 0.000", "0.133 0.247", "0.266 0.750", "0.398 1.304", "0.531 1.828"]}, "by_method_cm⁻¹": {"r²SCAN": 3291, "HSE06": 3336, "PBEsol": 3116, "RPBE": 3191}, "methods'_range_as_%_of_their_mean": 6.8}, {"r²SCAN_wavenumber_cm⁻¹": 1497, "degeneracy": 1, "lies": "67% above the host's phonon bands", "motion": "H#1 moves across its bond to N#2: a bend, or wag.", "shares_of_its_kinetic_energy": {"H#1": 0.91, "N#2": 0.04, "N#3": 0.04}, "moves_for_a_longest_of_1": {"H#1": "0.09 0.40 -0.91", "N#2": "-0.05 -0.01 0.03", "N#3": "0.05 -0.02 0.02"}, "direction_of_H#1's_move": "24° from the c axis", "isotopes_in_r²SCAN": [{"change": "D in place of H at H#1", "no_value": "It then mixes with other modes, or no longer counts as local."}, {"change": "¹⁵N in place of ¹⁴N at N#2", "wavenumber_cm⁻¹": 1495, "shift_cm⁻¹": -2.1}, {"change": "¹⁵N in place of ¹⁴N at N#3", "wavenumber_cm⁻¹": 1495, "shift_cm⁻¹": -2.0}], "by_method_cm⁻¹": {"r²SCAN": 1497, "HSE06": 1511, "PBEsol": 1435, "RPBE": 1449}, "methods'_range_as_%_of_their_mean": 5.1}, {"r²SCAN_wavenumber_cm⁻¹": 1113, "degeneracy": 1, "lies": "24% above the host's phonon bands", "motion": "It mainly stretches N#3–N#2.", "shares_of_its_kinetic_energy": {"N#2": 0.61, "N#3": 0.33, "Al#4": 0.03}, "moves_for_a_longest_of_1": {"H#1": "-0.09 0.37 0.11", "N#2": "-0.04 0.15 -0.99", "N#3": "0.14 -0.43 0.58", "Al#4": "-0.01 0.07 0.14", "Al#5": "0.00 0.07 0.04"}, "changes_of_bonds_with_those_moves": {"N#2–N#3": 1.66, "N#2–Al#4": -1.06, "N#2–Al#5": 0.65}, "direction_of_N#2's_move": "9° from the c axis", "isotopes_in_r²SCAN": [{"change": "¹⁵N in place of ¹⁴N at N#2", "wavenumber_cm⁻¹": 1091, "shift_cm⁻¹": -22.6}, {"change": "¹⁵N in place of ¹⁴N at N#3", "wavenumber_cm⁻¹": 1101, "shift_cm⁻¹": -12.2}], "by_method_cm⁻¹": {"r²SCAN": 1113, "HSE06": 1166, "PBEsol": 1103, "RPBE": 1090}, "methods'_range_as_%_of_their_mean": 6.7}, {"r²SCAN_wavenumber_cm⁻¹": 975, "degeneracy": 1, "lies": "9% above the host's phonon bands", "motion": "H#1 moves across its bond to N#2: a bend, or wag.", "shares_of_its_kinetic_energy": {"H#1": 0.84, "N#2": 0.03, "N#3": 0.02, "Al#5": 0.02}, "moves_for_a_longest_of_1": {"H#1": "-0.08 -0.89 -0.44"}, "direction_of_H#1's_move": "64° from the c axis", "isotopes_in_r²SCAN": [{"change": "D in place of H at H#1", "no_value": "It then mixes with other modes, or no longer counts as local."}, {"change": "¹⁵N in place of ¹⁴N at N#2", "wavenumber_cm⁻¹": 975, "shift_cm⁻¹": -0.9}]}], "light_atoms_in_r²SCAN": [{"atom": "H#1", "neighbours_Å": {"N#2": 1.023}, "nearest_N_O_or_F_that_it_faces": "N#6, at 2.14 Å from it and 3.02 Å from N#2, with an angle of 143° at the H", "principal_axes": [{"axis": "-0.99 0.14 -0.09", "force_constant_eV/Å²": 37.7, "own_wavenumber_cm⁻¹": 3190, "quartiles_cm⁻¹": [3290, 3290, 3290]}, {"axis": "0.14 0.38 -0.92", "force_constant_eV/Å²": 7.66, "own_wavenumber_cm⁻¹": 1437, "quartiles_cm⁻¹": [1500, 1500, 1500]}, {"axis": "0.09 0.92 0.39", "force_constant_eV/Å²": 3.24, "own_wavenumber_cm⁻¹": 936, "quartiles_cm⁻¹": [980, 980, 980]}], "harmonic_zero_point_energy_saved_by_D_meV": 98}, {"atom": "N#2", "neighbours_Å": {"H#1": 1.023, "N#3": 1.464, "Al#4": 1.819, "Al#5": 1.867}, "principal_axes": [{"axis": "0.61 -0.16 0.77", "force_constant_eV/Å²": 47.0, "own_wavenumber_cm⁻¹": 955, "quartiles_cm⁻¹": [340, 550, 1110]}, {"axis": "0.76 -0.12 -0.63", "force_constant_eV/Å²": 42.9, "own_wavenumber_cm⁻¹": 912, "quartiles_cm⁻¹": [300, 400, 1110]}, {"axis": "-0.20 -0.98 -0.05", "force_constant_eV/Å²": 19.9, "own_wavenumber_cm⁻¹": 621, "quartiles_cm⁻¹": [390, 580, 780]}]}], "bonds_by_method_Å": {"H#1–N#2": {"r²SCAN": 1.023, "HSE06": 1.022, "PBEsol": 1.042, "RPBE": 1.033}, "H#1···N#6": {"r²SCAN": 2.136, "HSE06": 2.128, "PBEsol": 2.109, "RPBE": 2.126}}, "host_crystal": {"primitive_cell_Å": ["3.1071 0.0000 0.0000", "-1.5536 2.6908 0.0000", "0.0000 0.0000 4.9789"], "supercell_matrices": {"72 sites": [[-3, -1, -1], [3, 1, -1], [0, -3, 1]]}}, "run_times": ["r²SCAN relaxation, force constants and local modes, in VASP, in the small cell (74 atoms): 1,468 s on 16 vCPUs (AMD EPYC).", "HSE06 relaxation and displacements, in VASP, in the small cell (74 atoms): 1,349 s on 16 vCPUs (AMD EPYC).", "PBEsol relaxation and displacements, in VASP, in the small cell (74 atoms): 139 s on 16 vCPUs (AMD EPYC).", "RPBE relaxation and displacements, in VASP, in the small cell (74 atoms): 207 s on 16 vCPUs (AMD EPYC).", "r²SCAN single point at another spin, in VASP, in the small cell (74 atoms): 75 s on 16 vCPUs (AMD EPYC)."]}